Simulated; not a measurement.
{"material": "amorphous Si₈₀Mg₂₀ oxide", "family": "silicate, aluminate and oxynitride glasses", "design": {"Al": 0, "Mg": 20, "Sr": 0, "La": 0, "Y": 0, "Sc": 0, "Ta": 0, "Ti": 0, "nitrogen": 0}, "nominal_atomic_percent": {"Si": 28.57, "Mg": 7.14, "O": 64.29}, "method": "One small cell of this glass, which a learned potential quenched from the melt. r²SCAN in the DFT code relaxed the atoms without spin, in a cell whose volume the potential had set, and HSE06 was run on the result. A gap lies between a cell's highest filled and lowest empty levels at Γ, so tail and defect states count. The formation energy is from the elements' crystals and O₂ and N₂ molecules, with no correction. The quench is many orders of magnitude faster than any real melt's, and the glass has no hydrogen or pores, so a deposited film may be denser or lighter. This composition may crystallise or unmix when it is really melted.", "check_against_measurements": "None of these values has been checked against measurements.", "atoms_in_the_cell": {"Mg": 6, "O": 52, "Si": 23}, "shows_crystalline_order": false, "formation_energy_ev_per_atom": -2.91, "r2scan_gap_ev": 4.331, "hse06_gap_ev": 5.454, "relaxation": {"converged": true, "steps": 6, "energy_change_ev": -0.096, "largest_force_left_ev_per_angstrom": 0.055}, "structure_from_the_learned_potential": {"cubic_cell_side_angstrom": 10.544, "positions_angstrom": {"Mg": [[3.859, 0.742, 3.765], [2.525, 6.343, 5.367], [1.325, 8.467, 7.267], [6.788, 0.85, 3.588], [2.67, 7.319, 10.169], [3.474, 8.085, 2.275]], "O": [[5.983, 1.109, 7.684], [2.998, 3.561, 8.22], [0.537, 1.523, 8.893], [3.146, 7.511, 6.973], [2.861, 9.889, 2.737], [3.842, 7.073, 4.005], [1.038, 1.42, 6.234], [7.224, 2.375, 1.42], [5.919, 5.381, 4.722], [2.585, 4.748, 2.172], [0.958, 6.054, 3.747], [4.959, 6.028, 1.547], [6.549, 7.71, 0.412], [4.095, 8.501, 0.262], [9.663, 8.031, 3.589], [5.457, 0.548, 4.996], [5.582, 7.781, 5.846], [6.308, 9.936, 9.721], [5.214, 3.978, 6.871], [1.676, 0.802, 0.787], [8.606, 4.074, 10.514], [0.145, 9.915, 2.189], [6.261, 7.471, 3.164], [9.119, 1.545, 7.012], [9.499, 6.534, 10.256], [10.269, 10.357, 4.661], [9.857, 1.939, 0.645], [4.725, 3.519, 1.293], [3.26, 5.232, 10.246], [0.868, 7.525, 5.667], [8.139, 10.223, 3.105], [9.616, 4.075, 6.736], [0.905, 5.105, 8.994], [10.456, 5.158, 1.62], [1.533, 1.315, 3.511], [1.132, 7.64, 9.073], [1.92, 7.095, 1.455], [4.252, 9.851, 6.962], [9.788, 2.417, 4.613], [2.87, 4.474, 5.724], [9.66, 6.552, 7.715], [3.785, 1.905, 6.326], [7.786, 5.84, 1.685], [9.212, 6.094, 5.154], [1.671, 3.17, 10.491], [5.206, 1.244, 2.457], [7.787, 1.654, 9.534], [7.395, 5.429, 6.922], [5.276, 7.913, 8.513], [7.418, 3.212, 5.525], [5.291, 1.668, 10.244], [0.11, 9.868, 7.557]], "Si": [[0.416, 1.274, 4.743], [0.768, 1.823, 10.448], [4.567, 8.238, 7.064], [5.392, 6.921, 4.458], [0.025, 6.487, 9.043], [8.957, 2.793, 5.985], [8.985, 5.568, 6.658], [9.076, 5.404, 0.785], [5.581, 2.173, 1.214], [10.41, 6.998, 4.554], [0.042, 0.88, 7.477], [1.309, 5.783, 2.186], [9.575, 9.637, 3.36], [1.541, 0.154, 2.261], [2.184, 4.228, 9.408], [6.444, 4.493, 5.992], [3.883, 4.856, 1.218], [8.386, 2.493, 0.247], [6.353, 0.932, 9.248], [6.446, 6.75, 1.704], [4.917, 0.732, 6.512], [5.518, 8.55, 10.011], [3.639, 3.519, 6.714]]}}, "structure_relaxed_by_dft": {"cubic_cell_side_angstrom": 10.544, "positions_angstrom": {"Mg": [[3.774, 0.839, 3.76], [2.533, 6.339, 5.369], [1.291, 8.441, 7.274], [6.671, 0.559, 3.546], [2.659, 7.328, 10.202], [3.44, 8.1, 2.297]], "O": [[5.994, 1.092, 7.663], [2.995, 3.563, 8.243], [0.581, 1.544, 8.846], [3.134, 7.496, 6.989], [2.845, 9.919, 2.735], [3.855, 7.082, 4.005], [1.046, 1.388, 6.173], [7.218, 2.336, 1.388], [5.901, 5.397, 4.794], [2.603, 4.729, 2.215], [0.956, 6.014, 3.768], [4.986, 5.999, 1.562], [6.564, 7.714, 0.435], [4.102, 8.479, 0.309], [9.727, 8.029, 3.508], [5.366, 0.492, 4.99], [5.563, 7.807, 5.859], [6.27, 9.932, 9.725], [5.238, 3.998, 6.944], [1.717, 0.819, 0.753], [8.632, 4.04, 10.521], [0.138, 9.944, 2.119], [6.29, 7.455, 3.182], [9.166, 1.58, 6.994], [9.497, 6.514, 10.258], [10.195, 10.41, 4.572], [9.858, 1.878, 0.608], [4.714, 3.487, 1.332], [3.259, 5.227, 10.284], [0.912, 7.58, 5.612], [8.111, 10.113, 2.969], [9.635, 4.138, 6.728], [0.936, 5.151, 9.006], [10.472, 5.123, 1.612], [1.517, 1.343, 3.478], [1.13, 7.688, 9.112], [1.911, 7.071, 1.484], [4.228, 9.85, 7.021], [9.785, 2.478, 4.609], [2.906, 4.474, 5.74], [9.728, 6.609, 7.703], [3.807, 1.929, 6.346], [7.805, 5.823, 1.688], [9.204, 6.185, 5.171], [1.632, 3.19, 10.505], [5.177, 1.188, 2.424], [7.791, 1.629, 9.512], [7.414, 5.492, 6.96], [5.232, 7.891, 8.547], [7.428, 3.253, 5.599], [5.294, 1.677, 10.219], [0.099, 9.868, 7.542]], "Si": [[0.379, 1.301, 4.701], [0.775, 1.815, 10.415], [4.549, 8.231, 7.09], [5.395, 6.931, 4.48], [0.043, 6.52, 9.065], [8.979, 2.847, 5.997], [9.0, 5.629, 6.669], [9.091, 5.376, 0.783], [5.581, 2.144, 1.199], [10.434, 7.025, 4.538], [0.068, 0.874, 7.44], [1.314, 5.752, 2.211], [9.57, 9.626, 3.277], [1.533, 0.172, 2.225], [2.189, 4.241, 9.429], [6.462, 4.529, 6.06], [3.897, 4.841, 1.245], [8.389, 2.455, 0.234], [6.348, 0.921, 9.232], [6.465, 6.737, 1.717], [4.891, 0.712, 6.526], [5.508, 8.532, 10.031], [3.665, 3.543, 6.748]]}}, "run_times": ["a learned potential's quench at 7 K/ps in LAMMPS, 4 melts to a run, 4 runs (398 to 400 atoms): 3,841 to 3,998 s each on 4 vCPUs (AMD EPYC).", "a learned potential's quench of 6 small cells in LAMMPS (81 atoms): 230 s on 4 vCPUs (AMD EPYC).", "r²SCAN relaxation, 6 runs (79 to 81 atoms): 20 to 67 s each on 16 vCPUs (AMD EPYC, Intel Xeon).", "r²SCAN single point, 6 runs (79 to 81 atoms): 5 to 24 s each on 16 vCPUs (AMD EPYC, Intel Xeon).", "HSE06 single point, 6 runs (79 to 81 atoms): 13 to 41 s each on 16 vCPUs (AMD EPYC, Intel Xeon)."]}